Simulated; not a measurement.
{"reaction": "Rh(C2H4)2Cp + N2H4 → Rh(NH2NH)(C2H4)2 + CpH", "what": "Protolysis in the gas: the NH2NH of N2H4 takes the place of Cp on Rh, and that leaves with its H.", "abbreviations": {"CpH": "cyclopentadiene, C5H6", "Cp": "cyclopentadienyl, C5H5"}, "about": "One reaction of two uncharged molecules in the gas. The first is a precursor for atomic layer or chemical vapour deposition, a fragment of one or the product of its earlier exchanges, and the other a co-reactant, etchant, by-product or radical that it may meet. Such reactions run where doses overlap, and are only analogues of those on a surface. The reaction was listed by rule, so the same pair may react faster in another way, and its molecules may never have been made. Each is taken as a monomer, though some, such as BH3 and many of Al's, dimerise. Formulas show which atoms are joined, and no multiple bonds.", "method": {"program": "PySCF 2.15.1, in Gaussian basis sets with density fitting. Elements beyond Kr have scalar-relativistic core potentials, and lighter ones no relativity.", "search": "The learned potential OrbMol-v2 searched each molecule's shapes, conformers and spins. It sought the path from random guesses with the bonds half made, and by drawing the free molecules together, and followed each saddle down on both sides. Isomers of one complex are taken to interconvert freely.", "structures": "The lowest few forms of each molecule and the lowest path's saddles were relaxed in ωB97X-D3(BJ), in def2-TZVP with def2-SVP on C and H. So were that path's intermediates, and the reactants' complex and the deepest one where the potential binds them by over 34 kJ/mol, in one whole spin. That functional also gave the harmonic vibrations (by finite differences), the dipoles, the Mayer bond orders and the Hirshfeld charges, whose free atoms are spherical, spin-restricted Hartree–Fock ones.", "energies": "Single points on those structures in def2-TZVPD, with no counterpoise correction. ωB97M-V is the main method, and each molecule has the spin that is lowest in it. Open shells are unrestricted, and so is a singlet saddle, pair's complex or molecule with a partly filled d shell, where ωB97X-D3(BJ) finds that lower. Those states were tested for stability only in that functional, from which the others start. The d⁰ molecules of Cr, Ru and Os were tested too, unless a doubt says otherwise, but are taken as open shells only where all four functionals prefer that by 8 kJ/mol or more, since exact exchange favours it. Other singlet molecules are restricted and untested. r²SCAN has no exact exchange, and usually puts barriers too low. Spin–orbit coupling is left out, but for the levels of free O, OH and halogen atoms, which are from separate first-order PBE0 runs in our DFT code.", "thermal_terms": "Ideal gases at 1 bar, of rigid rotors with unscaled harmonic vibrations, each in one conformer. The entropy of modes under about 100 cm⁻¹ is damped by Grimme's formula. All the methods share these terms.", "rates": "Transition-state theory from the free reactants over each saddle, with Eckart's tunnelling. That is in series with their meeting, as hard spheres 5 Å across, and with the products' parting, by detailed balance with such a meeting (or for a single product, with its falling apart at kT/h). They're forward rates, in the limit of high pressure, with any complex in a steady state. An error of 10 kJ/mol changes one eightfold at 300 °C. The shared entropies' error can be tenfold too, and isn't in the spread."}, "known_errors": ["Against measurements on small molecules, ωB97M-V missed three of our five marks. Its reaction enthalpies are off by 7 kJ/mol on average (8%) in 27 cases with no transition metal, which passed, and by 20 (24%) in 14 with one, which missed. Its 16 rates of abstraction are off threefold on average, which passed. Its 12 other rates are off twentyfold, and their changes between like cases by 106%, which missed. The worst are its only two of transition metals: Ti(NMe2)4 with NH3 is ten million times too slow, for no known reason, and Fe(CO)4 with H2, which changes spin, 20,000 times too fast. Its 20 activation energies are off by 7 kJ/mol (42%), which missed. In that order CCSD(T), which lacks that Ti case, is off by 6%, 16%, elevenfold, eightfold and 21%. Four more cases have no calculated rate. Nearly all the rates are of silanes and germanes, and none is of Mo, W, Ru, Rh or Ir, nor of an exchange between centres, a silylation, an addition to an oxo or a transfer of O.", "In 47 random cases with a rate, most of them small, a separate search from other random starts gave one over ten times higher in 1 (2%), by 300,000 times, and over ten times lower in 2.", "DFT refines only the potential's lowest saddle for a stage, unless that fails. "], "molecules": {"Rh(C2H4)2Cp": {"spin": "singlet", "reacting_bonds": ["Rh–C 2.20 Å, order 0.46; summed over that group's 5 donor atoms, 1.83"], "charges_e": ["Rh +0.37"], "dipole_D": 0.59, "symmetry_number": 1}, "N2H4": {"spin": "singlet", "reacting_bonds": ["H–N 1.02 Å, order 0.99"], "dipole_D": 2.04, "symmetry_number": 2}, "Rh(NH2NH)(C2H4)2": {"spin": "singlet", "reacting_bonds": ["Rh–N 2.00 Å, order 0.77; summed over that group's 2 donor atoms, 1.22"], "charges_e": ["Rh +0.26"], "dipole_D": 2.97, "symmetry_number": 1}, "CpH": {"spin": "singlet", "reacting_bonds": ["H–C 1.11 Å, order 0.92"], "dipole_D": 0.49, "symmetry_number": 2}}, "reaction_enthalpy_at_298_K_kJ_mol": {"ωB97M-V": 129.5, "PW6B95-D3(BJ)": 128.2, "PBE0-D3(BJ)": 124.3, "r²SCAN-D4": 110.4, "range": "19.1 kJ/mol, 16% of their mean size", "signs": "agree"}, "of_which_zero_point_kJ_mol": -4.1, "reaction_entropy_at_298_K_J_mol_K": 6.8, "ωB97M-V_reaction_free_energy_at_1_bar_kJ_mol": {"100 °C": 126.7, "200 °C": 125.7, "300 °C": 124.6, "400 °C": 123.5}, "paths": [{"whole_spin": "singlet", "tries": 240, "path": "The lowest found. A lower one may exist.", "stages": [{"saddle_between": "the reactants' complex and the products' complex, by descents on the potential, whose saddle is like this one", "imaginary_mode_cm-1": "803i", "enthalpy_over_the_free_reactants_at_298_K_kJ_mol": {"ωB97M-V": 141.9, "PW6B95-D3(BJ)": 138.2, "PBE0-D3(BJ)": 124.7, "r²SCAN-D4": 101.0, "range": "40.9 kJ/mol, 32% of their mean size", "signs": "agree"}, "of_which_zero_point_kJ_mol": -8.4, "entropy_at_298_K_J_mol_K": -182.3, "parting": ["Rh–C 2.42 Å, order 0.35; summed over that group's 5 donor atoms, 0.64", "H–N 1.54 Å, order 0.22"], "forming": ["Rh–N 2.01 Å, order 0.65; summed over that group's 2 donor atoms, 0.74", "H–C 1.24 Å, order 0.65"], "charge_on_the_first_reactants_atoms_e": 0.04, "structure_Å": "Rh 0.00 0.00 0.00; C -1.15 -0.72 -1.69; H -2.22 -0.59 -1.49; H -0.83 -1.76 -1.85; C -0.39 0.34 -2.13; H 0.56 0.19 -2.67; H -0.84 1.32 -2.28; C -0.56 1.99 0.32; H -0.56 2.58 -0.60; H 0.05 2.43 1.12; C -1.64 1.14 0.63; H -2.50 1.08 -0.05; H -1.89 0.94 1.68; C 2.55 -0.37 -0.35; H 2.76 0.56 -0.89; C 1.77 -1.43 -0.82; H 1.39 -1.54 -1.83; C 1.91 -2.54 0.12; H 1.42 -3.51 0.02; C 2.74 -2.15 1.13; H 3.02 -2.75 2.01; C 3.09 -0.73 0.96; H 4.03 -0.31 1.32; N 0.67 0.01 1.89; H 2.16 -0.28 1.65; H 0.47 0.84 2.45; N 0.01 -1.07 2.56; H -0.98 -1.08 2.33; H 0.42 -1.93 2.21"}], "lowest_complexes_found": [{"what": "the products' complex", "enthalpy_over_the_free_reactants_at_298_K_kJ_mol": {"ωB97M-V": 76.6, "PW6B95-D3(BJ)": 79.7, "PBE0-D3(BJ)": 66.1, "r²SCAN-D4": 38.1, "range": "41.6 kJ/mol, 64% of their mean size", "signs": "agree"}, "entropy_at_298_K_J_mol_K": -195.5, "parting": ["Rh–C 2.18 Å, order 0.55; summed over that group's 5 donor atoms, 1.18", "H–N 2.83 Å, order 0.00"], "forming": ["Rh–N 2.01 Å, order 0.85; summed over that group's 2 donor atoms, 1.22", "H–C 1.10 Å, order 0.92"], "charge_on_the_first_reactants_atoms_e": -0.02}]}], "rates": {"°C": [100, 200, 300, 400], "log10_rate_constant_cm3_per_molecule_and_s": {"ωB97M-V": [-35.6, -31.3, -28.4, -26.3], "PW6B95-D3(BJ)": [-35.1, -30.9, -28.1, -26.1], "PBE0-D3(BJ)": [-33.4, -29.5, -26.9, -25.1], "r²SCAN-D4": [-30.1, -26.9, -24.7, -23.2], "range": [5.5, 4.4, 3.7, 3.1]}, "ωB97M-V_log10_chance_per_collision": [-26.3, -22.0, -19.1, -17.1], "ωB97M-V_limited_at_300_°C_by": "a saddle", "ωB97M-V_tunnelling_factor_at_the_highest_saddle": [1.5, 1.3, 1.2, 1.1]}, "run_times": ["search over shapes, conformers and spins, with the learned potential OrbMol-v2, 4 runs (6 to 23 atoms): 16 to 139 s each on 4 vCPUs (AMD EPYC, Intel Xeon).", "ωB97X-D3(BJ) relaxations and vibrations, and single points in four functionals, in PySCF, 2 runs (18 to 23 atoms): 1,706 to 2,689 s each on 8 vCPUs (AMD EPYC, Intel Xeon).", "ωB97X-D3(BJ) relaxations and vibrations, and single points in four functionals, in PySCF, 2 runs (6 to 11 atoms): 35 to 154 s each on 4 vCPUs (AMD EPYC).", "search for a reaction's path, with the learned potential OrbMol-v2, 2 runs (29 atoms): 1,298 to 2,261 s each on 16 vCPUs (AMD EPYC, Intel Xeon).", "ωB97X-D3(BJ) saddle search and vibrations, and single points in four functionals, in PySCF (29 atoms): 4,038 s on 16 vCPUs (AMD EPYC).", "ωB97X-D3(BJ) relaxation of a complex, its vibrations, and single points in four functionals, in PySCF (29 atoms): 3,460 s on 16 vCPUs (AMD EPYC)."]}